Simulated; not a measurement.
{"series": "Ordered monolayers: R = benzyl; bare Ag(111); 4.63 molecules per nm²", "what_changes": "the head", "about": "These values are gathered from the members' own records, and the series may have further members that aren't given here. A pair of members is compared in the methods that have both. The methods disagree on it if two put it in opposite orders, each by more than any stated margin, and it's otherwise too close to tell if one is within that margin. Signs are counted likewise. A percentage is null where the mean size is within the margin. Agreement between methods doesn't show that they're right.", "quantities": [{"quantity": "the energy of the equation, per molecule, in eV", "methods_and_checks": ["Plane-wave PAW DFT in VASP 6.6.1, at 0 K with no vibrations. rev-vdW-DF2 relaxed the structures, and r²SCAN+rVV10, optB88-vdW and BEEF-vdW are single points on those. These calculations missed our marks against measured monolayers, as their changes of work function are off by 69 to 87%, mostly too negative, and their energies are unchecked. A second, harder search of 55 random layers found a packing over 0.1 eV lower for 3 of them, by up to 0.3 eV (16%). It moved their changes of work function, which depend strongly on the packing, by about 0.14 eV (12%) on average, and by up to 1.6 eV."], "members": [{"member": "R–COOH → RCOO* + ½ H₂", "rev-vdW-DF2": -0.65, "r²SCAN+rVV10": -0.89, "optB88-vdW": -0.94, "BEEF-vdW": -0.31}, {"member": "R–PO(OH)₂ → RPO₃H* + ½ H₂", "rev-vdW-DF2": -1.48, "r²SCAN+rVV10": -1.79, "optB88-vdW": -1.82, "BEEF-vdW": -0.97}, {"member": "R–SH → RS* + ½ H₂", "rev-vdW-DF2": -1.15, "r²SCAN+rVV10": -1.33, "optB88-vdW": -1.33, "BEEF-vdW": -0.69}], "agreement": {"margin": 0.1, "all methods": {"on_each_member's_sign": {"agree": 3, "disagree": 0}, "on_each_pair's_order": {"agree": 3, "disagree": 0}}, "r²SCAN+rVV10 against rev-vdW-DF2": {"on_each_member's_sign": {"agree": 3, "disagree": 0}, "on_each_pair's_order": {"agree": 3, "disagree": 0}, "mean_difference": -0.243, "mean_absolute_difference_as_percent_of_the_mean_size": 22.3, "mean_absolute_difference_in_changes_between_members_as_percent_of_their_mean_size": 15.7}, "optB88-vdW against rev-vdW-DF2": {"on_each_member's_sign": {"agree": 3, "disagree": 0}, "on_each_pair's_order": {"agree": 3, "disagree": 0}, "mean_difference": -0.27, "mean_absolute_difference_as_percent_of_the_mean_size": 24.7, "mean_absolute_difference_in_changes_between_members_as_percent_of_their_mean_size": 19.3}, "BEEF-vdW against rev-vdW-DF2": {"on_each_member's_sign": {"agree": 3, "disagree": 0}, "on_each_pair's_order": {"agree": 3, "disagree": 0}, "mean_difference": 0.437, "mean_absolute_difference_as_percent_of_the_mean_size": 39.9, "mean_absolute_difference_in_changes_between_members_as_percent_of_their_mean_size": 20.5}}}, {"quantity": "the change of work function, in eV", "methods_and_checks": ["Plane-wave PAW DFT in VASP 6.6.1, at 0 K with no vibrations. rev-vdW-DF2 relaxed the structures, and r²SCAN+rVV10, optB88-vdW and BEEF-vdW are single points on those. These calculations missed our marks against measured monolayers, as their changes of work function are off by 69 to 87%, mostly too negative, and their energies are unchecked. A second, harder search of 55 random layers found a packing over 0.1 eV lower for 3 of them, by up to 0.3 eV (16%). It moved their changes of work function, which depend strongly on the packing, by about 0.14 eV (12%) on average, and by up to 1.6 eV."], "members": [{"member": "R–COOH → RCOO* + ½ H₂", "rev-vdW-DF2": -0.2, "r²SCAN+rVV10": -0.12, "optB88-vdW": -0.16, "BEEF-vdW": 0.04}, {"member": "R–PO(OH)₂ → RPO₃H* + ½ H₂", "rev-vdW-DF2": -0.09, "r²SCAN+rVV10": 0.01, "optB88-vdW": -0.03, "BEEF-vdW": 0.12}, {"member": "R–SH → RS* + ½ H₂", "rev-vdW-DF2": -0.7, "r²SCAN+rVV10": -0.58, "optB88-vdW": -0.65, "BEEF-vdW": -0.48}], "agreement": {"margin": 0.3, "all methods": {"on_each_member's_sign": {"agree": 1, "disagree": 0, "too_close_to_tell": 2}, "on_each_pair's_order": {"agree": 2, "disagree": 0, "too_close_to_tell": 1}}, "r²SCAN+rVV10 against rev-vdW-DF2": {"on_each_member's_sign": {"agree": 1, "disagree": 0, "too_close_to_tell": 2}, "on_each_pair's_order": {"agree": 2, "disagree": 0, "too_close_to_tell": 1}, "mean_difference": 0.1, "mean_absolute_difference_as_percent_of_the_mean_size": 30.3, "mean_absolute_difference_in_changes_between_members_as_percent_of_their_mean_size": 6.6}, "optB88-vdW against rev-vdW-DF2": {"on_each_member's_sign": {"agree": 1, "disagree": 0, "too_close_to_tell": 2}, "on_each_pair's_order": {"agree": 2, "disagree": 0, "too_close_to_tell": 1}, "mean_difference": 0.05, "mean_absolute_difference_as_percent_of_the_mean_size": 15.2, "mean_absolute_difference_in_changes_between_members_as_percent_of_their_mean_size": 3.3}, "BEEF-vdW against rev-vdW-DF2": {"on_each_member's_sign": {"agree": 1, "disagree": 0, "too_close_to_tell": 2}, "on_each_pair's_order": {"agree": 2, "disagree": 0, "too_close_to_tell": 1}, "mean_difference": 0.223, "mean_absolute_difference_as_percent_of_the_mean_size": 67.7, "mean_absolute_difference_in_changes_between_members_as_percent_of_their_mean_size": 4.9}}}]}